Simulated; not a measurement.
{"material": "P6₃/mmc Ti₃SiC₂(0001) on Pn-3m Cu₂O(111)", "family": "metals on semiconductors and insulators", "design": {"substrate": "Cu2O", "film": "Ti3SiC2", "fit": 1}, "method": "One abrupt interface between two stoichiometric slabs in vacuum, at 0 K, with the film strained to the substrate. Indices are on the axes of each space group's standard setting. Each crystal was relaxed beforehand in r²SCAN+rVV10 in VASP. The learned potential PET-MAD ranked its faces and endings, and with D3 chose the arrangement, and but for magnetic metals and some other magnets set the film's thinning and inner displacements and each slab's far face, which DFT holds as they are. r²SCAN+rVV10 in our DFT code (PAW, 480 eV, dipole correction) relaxed up to 6 Å on each side of the interface, and the same atoms of each slab alone, for up to three pairs of endings. The values are those of the pair with the highest work of separation less the cost of its two cuts, which is the potential's less what the bare slabs gain in DFT. Band edges are those of the unstrained bulk crystals in HSE06, plus any spin–orbit shift from r²SCAN in VASP, lined up by the atoms' potentials in each slab's middle, and followed to the interface along any field there.", "check_against_measurements": {"summary": "The barriers were compared with published measurements on 249 pairs, whatever face was measured and with a pair's two barriers related by its measured gap, and were 0.45 eV off for electrons and 0.53 for holes (root mean square), with the largest misses on wide gaps. Their differences between two substrates under one metal beat predicting none, though for electrons only narrowly without the gaps of over 5 eV, but those between two metals on one substrate didn't: they were 0.44 eV off against 0.38, though 70% of those measured at 0.2 eV or more had the right sign. The works were compared with those of 62 pairs, mostly from liquid drops on ceramics or glass and then raised by 28% (the median by which the solid metals' calculated surface energies exceed their liquids' measured surface tensions), and were 0.76 J/m² too high on average, most of all on nitrides, SiC and diamond, and their differences were worse than predicting none (1.04 against 0.54 J/m²). The dipole is unchecked. Where two metals' barriers were calculated to differ by 0.65 eV or more, the measured difference was typically a third of that, so a ranking of metals is the calculation's, and may not hold in real contacts. The 25 electron barriers that were calculated at 0.6 eV or less, with 1.5 eV or more for holes, were 0.5 eV too low on average. About a fifth of the library was added after this comparison: most of its magnets, ordered alloys and semimetals, every crystal of over 24 atoms, and those with Pr, Nd or a noble gas. Eleven electron barriers with those metals, seven of them Cr's, were then 0.77 eV off, or 0.43 without Cr on BN, which was 2.2 eV too low. Three more were stopped unfinished.", "properties": {"electron barrier": {"bar": "missed, with an error in a change of substrate of 0.63 eV, against a bar of 0.40 and 1.31 for predicting no change", "least_change_taken_as_resolved": "0.65 eV"}, "hole barrier": {"bar": "missed, with an error in a change of substrate of 0.80 eV, against a bar of 0.40 and 1.71 for predicting no change", "least_change_taken_as_resolved": "0.8 eV"}}, "failed": {"a barrier's change between two metals on one substrate": "an error of 0.44 eV, against a bar of 0.40 and 0.38 for predicting no change", "work of separation": "an error in a change of 1.04 J/m², against a bar of 0.45 and 0.54 for predicting no change"}}, "known_limit": "Against measurements of liquid metals on crystals with a gap, this method's works of separation did worse than predicting no change. They are those of ideal, clean faces, and can be many times the measured ones, above all on diamond, SiC and nitrides.", "warnings": ["Nothing tests how far the two crystals would react in time, or whether this interface could be grown. Other faces, endings or oxygen contents can give very different values."], "caution": "Some of these results are doubtful; see the notes after them.", "substrate": {"formula": "Cu2O", "space_group": "Pn-3m", "lattice_lengths_A": [4.24, 4.24, 4.24], "face": "(111)", "cells_in_the_ending": 1, "outer_planes_before_relaxing": "O, Cu₄ at 0.6 Å, O at 1.2 Å, O at 2.4 Å", "on_the_relaxed_bare_face": "each element's outermost atom lies at a depth of 0.0 Å for O and 0.6 Å for Cu", "hse06_gap_eV": 1.95, "r2scan_rvv10_gap_without_spin_orbit_coupling_eV": 0.79, "spin_orbit_coupling_included": true, "bare_ionisation_energy_eV": 5.74, "bare_electron_affinity_eV": 3.78}, "film": {"formula": "Ti3SiC2", "space_group": "P6_3/mmc", "lattice_lengths_A": [3.066, 3.066, 17.651], "face": "(0001)", "cells_in_the_ending": 1, "outer_planes_before_relaxing": "Ti, C at 1.1 Å, Ti at 2.4 Å", "on_the_relaxed_bare_face": "each element's outermost atom lies at a depth of 0.0 Å for Ti, 1.1 Å for C and 6.8 Å for Si", "note": "The lattice lengths are the unstrained crystal's, and the bare levels the strained film's.", "bare_work_function_eV": 4.86}, "fit": "4 cells of Ti₃SiC₂(0001) on 1 of Cu₂O(111), with [2-1-10] along [10-1], in 31.1 Å² and 102 atoms; the film is strained by −2.2% and −2.2% in the plane and +1.5% along its normal", "values": {"electron_barrier_eV": 0.62, "hole_barrier_eV": 1.33, "work_of_separation_J_per_m2": 5.46, "shortest_distance_across_A": 1.98, "interface_dipole_eV": 0.45}, "standard_errors": {}, "definitions": {"electron_barrier_eV": "The substrate's conduction edge less the Fermi level.", "hole_barrier_eV": "The Fermi level less the substrate's valence edge.", "work_of_separation_J_per_m2": "The energy to part the interface into two relaxed slabs, with the film still strained.", "shortest_distance_across_A": "The shortest distance between an atom of the substrate and one of the film.", "interface_dipole_eV": "How far joining raises the film's levels against the substrate's, from where a common vacuum level puts them."}, "search": ["the learned potential PET-MAD, with D3's dispersion, relaxed 32 placings of 2 pairs of endings, and has a work of separation of 5.94 J/m² for this one", "Cu₂O ends, before relaxing and in one cell of its face, in O, Cu₄ at 0.6 Å, O at 1.2 Å, O at 2.4 Å", "Ti₃SiC₂ ends, before relaxing and in one cell of its face, in Ti, C at 1.1 Å, Ti at 2.4 Å"], "other_endings": [], "bonding": "shortest distance across 1.98 Å (Ti–O, the film's atom first); contacts within 1.17 times their covalent radii and 0.7 Å of both atoms' shortest: Ti–O 19.3 per nm² at 1.98–2.10 Å, Ti–Cu 9.6 per nm² at 2.70–2.74 Å", "structure": {"cell_A": [[5.996, 0.0, 0.0], [-2.998, 5.193, 0.0], [0.0, 0.0, 51.2]], "symbols": "O Cu Cu Cu Cu O O Cu Cu Cu Cu O O Cu Cu Cu Cu O O Cu Cu Cu Cu O O Cu Cu Cu Cu O O Cu Cu Cu Cu O O Cu Cu Cu Cu O O Cu Cu Cu Cu O O Cu Cu Cu Cu O Si Ti C Ti C Ti Si Ti C Ti C Ti Si Ti C Ti C Ti Si Ti C Ti C Ti Si Ti C Ti C Ti Si Ti C Ti C Ti Si Ti C Ti C Ti Si Ti C Ti C Ti", "substrate_atoms": 54, "positions_from_the_learned_potential_A": [[3.0, 1.24, 6.62], [0.07, 2.38, 7.5], [4.49, 0.47, 7.29], [1.52, 0.44, 7.27], [2.97, 2.92, 7.29], [3.0, 4.71, 7.78], [-0.02, 3.45, 9.07], [3.0, 4.97, 9.62], [1.47, 2.62, 9.74], [-1.5, 2.6, 9.73], [-0.01, 5.18, 9.64], [2.99, 1.71, 10.25], [0.0, 0.0, 11.45], [3.0, 1.73, 12.06], [-1.5, 4.33, 12.06], [1.5, 4.33, 12.06], [-0.0, 1.73, 12.06], [-0.0, 3.46, 12.67], [3.0, 1.73, 13.9], [-0.0, 3.46, 14.51], [4.5, 0.87, 14.51], [1.5, 0.87, 14.51], [3.0, 3.46, 14.51], [0.0, 0.0, 15.12], [0.0, 3.46, 16.35], [0.0, 0.0, 16.96], [1.5, 2.6, 16.96], [-1.5, 2.6, 16.96], [3.0, -0.0, 16.96], [3.0, 1.73, 17.57], [0.0, 0.0, 18.79], [3.0, 1.73, 19.41], [-1.5, 4.33, 19.41], [1.5, 4.33, 19.41], [0.0, 1.73, 19.41], [0.0, 3.46, 20.02], [3.0, 1.73, 21.24], [0.0, 3.46, 21.85], [4.5, 0.87, 21.85], [1.5, 0.87, 21.85], [3.0, 3.46, 21.85], [-0.0, 0.0, 22.44], [-0.03, 3.47, 23.68], [-2.83, 5.18, 24.32], [1.55, 2.67, 24.22], [4.43, 2.64, 24.33], [3.02, 0.03, 24.25], [2.95, 1.72, 24.96], [2.11, 2.9, 27.47], [1.37, 1.08, 26.19], [3.47, 4.01, 26.39], [-0.35, 3.07, 26.5], [4.96, 0.8, 26.18], [3.6, 0.33, 27.5], [3.67, 0.36, 44.58], [2.17, 4.69, 42.46], [0.67, 3.82, 41.32], [3.66, 0.36, 40.02], [2.17, 4.68, 38.72], [0.67, 3.82, 37.59], [3.67, 0.36, 35.54], [0.67, 3.82, 33.49], [2.17, 4.68, 32.38], [3.67, 0.36, 31.08], [0.66, 3.82, 29.79], [2.11, 4.66, 28.61], [0.67, 0.36, 44.58], [-0.83, 4.69, 42.46], [3.67, 3.82, 41.32], [0.67, 0.36, 40.02], [-0.83, 4.68, 38.72], [3.67, 3.82, 37.59], [0.67, 0.36, 35.54], [3.67, 3.82, 33.49], [-0.83, 4.68, 32.37], [0.66, 0.35, 31.06], [3.66, 3.82, 29.77], [-0.79, 4.72, 28.64], [2.17, 2.96, 44.58], [3.67, 2.09, 42.46], [2.17, 1.22, 41.32], [2.17, 2.95, 40.02], [3.67, 2.09, 38.72], [2.17, 1.22, 37.59], [2.17, 2.96, 35.54], [2.17, 1.22, 33.49], [3.67, 2.09, 32.37], [2.18, 2.96, 31.08], [2.17, 1.22, 29.79], [3.64, 2.08, 28.58], [-0.83, 2.96, 44.58], [0.67, 2.09, 42.46], [5.16, 1.22, 41.32], [-0.83, 2.95, 40.02], [0.67, 2.09, 38.72], [5.16, 1.22, 37.59], [-0.83, 2.96, 35.54], [5.16, 1.22, 33.49], [0.67, 2.09, 32.37], [-0.84, 2.95, 31.06], [5.17, 1.22, 29.76], [0.72, 2.12, 28.68]], "relaxed_positions_A": [[3.0, 1.24, 6.62], [0.07, 2.38, 7.5], [4.49, 0.47, 7.29], [1.52, 0.44, 7.27], [2.97, 2.92, 7.29], [3.0, 4.71, 7.78], [-0.02, 3.45, 9.07], [3.0, 4.97, 9.62], [1.47, 2.62, 9.74], [-1.5, 2.6, 9.73], [-0.01, 5.18, 9.64], [2.99, 1.71, 10.25], [0.0, 0.0, 11.45], [3.0, 1.73, 12.06], [-1.5, 4.33, 12.06], [1.5, 4.33, 12.06], [0.0, 1.73, 12.06], [0.0, 3.46, 12.67], [3.0, 1.73, 13.9], [0.0, 3.46, 14.51], [4.5, 0.87, 14.51], [1.5, 0.87, 14.51], [3.0, 3.46, 14.51], [0.0, 0.0, 15.12], [0.0, 3.46, 16.35], [0.0, 0.0, 16.96], [1.5, 2.6, 16.96], [-1.5, 2.6, 16.96], [3.0, 0.0, 16.96], [3.0, 1.73, 17.57], [0.0, 0.0, 18.79], [3.0, 1.73, 19.41], [-1.5, 4.33, 19.41], [1.5, 4.33, 19.41], [0.0, 1.73, 19.41], [0.0, 3.46, 20.02], [3.0, 1.73, 21.24], [0.0, 3.46, 21.85], [4.5, 0.87, 21.85], [1.5, 0.87, 21.85], [3.0, 3.46, 21.85], [0.0, 0.0, 22.46], [-0.06, 3.43, 23.67], [-2.99, 5.1, 24.36], [1.53, 2.69, 24.27], [4.4, 2.58, 24.34], [3.02, -0.02, 24.29], [2.9, 1.68, 24.97], [2.12, 2.92, 27.48], [1.41, 0.93, 26.18], [3.48, 3.95, 26.41], [-0.22, 3.22, 26.4], [5.05, 0.92, 26.32], [3.61, 0.33, 27.49], [3.68, 0.37, 44.58], [2.17, 4.69, 42.46], [0.68, 3.82, 41.31], [3.67, 0.36, 40.02], [2.17, 4.69, 38.72], [0.68, 3.82, 37.59], [3.67, 0.36, 35.54], [0.68, 3.82, 33.49], [2.18, 4.69, 32.36], [3.68, 0.37, 31.09], [0.67, 3.82, 29.79], [2.13, 4.66, 28.65], [0.68, 0.37, 44.58], [-0.82, 4.69, 42.46], [3.67, 3.82, 41.31], [0.67, 0.36, 40.02], [-0.82, 4.69, 38.72], [3.67, 3.82, 37.59], [0.68, 0.36, 35.54], [3.67, 3.82, 33.49], [-0.82, 4.69, 32.36], [0.67, 0.36, 31.06], [3.67, 3.82, 29.77], [-0.78, 4.72, 28.66], [2.18, 2.96, 44.58], [3.67, 2.09, 42.46], [2.17, 1.23, 41.31], [2.17, 2.96, 40.02], [3.67, 2.09, 38.72], [2.17, 1.23, 37.59], [2.17, 2.96, 35.54], [2.17, 1.23, 33.49], [3.68, 2.09, 32.36], [2.18, 2.96, 31.09], [2.18, 1.23, 29.8], [3.64, 2.07, 28.61], [-0.82, 2.96, 44.58], [0.68, 2.09, 42.46], [5.17, 1.23, 41.31], [-0.82, 2.96, 40.02], [0.68, 2.09, 38.72], [5.17, 1.23, 37.59], [-0.82, 2.96, 35.54], [5.17, 1.23, 33.49], [0.67, 2.09, 32.36], [-0.83, 2.95, 31.06], [5.17, 1.23, 29.76], [0.72, 2.11, 28.66]], "largest_force_eV_per_A": 0.028}, "notes_on_the_results": {"warnings": ["The joined cell has rearranged, moving an atom of O in Cu₂O by 3.9 Å, and another search could end elsewhere.", "The crystals have begun to react or mix, and the values include that. These atoms have lost at least half of their shortest bonds to their own crystal, and are bonded to the other: 2 O of Cu₂O (from Cu to Ti) and 3 Cu of Cu₂O (from O to Ti).", "Alone, the slab of Cu₂O has rearranged, moving an atom of Cu by 1.2 Å. Its bare levels are that slab's, and the work is measured against it."]}, "run_times": ["structure search with the learned potential PET-MAD and D3 (102 atoms): 292 s on 16 vCPUs (AMD EPYC).", "r²SCAN+rVV10 potentials and edges of a bulk crystal in our DFT code (6 atoms): 6 s on 16 vCPUs (AMD EPYC).", "HSE06 band edges of a bulk crystal in our DFT code (6 atoms): 9 s on 16 vCPUs (AMD EPYC).", "r²SCAN+rVV10 relaxation of a slab in our DFT code, 3 runs (48 to 102 atoms): 62 to 355 s each on 16 vCPUs (AMD EPYC, Intel Xeon).", "r²SCAN+rVV10 single point of a slab in our DFT code, 3 runs (48 to 102 atoms): 58 to 267 s each on 16 vCPUs (AMD EPYC, Intel Xeon)."]}